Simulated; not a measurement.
{"material": "P6₃/mmc AuSn(10-10) on P4mm BaTiO₃(100)", "family": "metals on semiconductors and insulators", "design": {"substrate": "BaTiO3", "film": "AuSn", "fit": 1}, "method": "One abrupt interface between two stoichiometric slabs in vacuum, at 0 K, with the film strained to the substrate. Indices are on the axes of each space group's standard setting. Each crystal was relaxed beforehand in r²SCAN+rVV10 in VASP. The learned potential PET-MAD ranked its faces and endings, and with D3 chose the arrangement, and but for magnetic metals and some other magnets set the film's thinning and inner displacements and each slab's far face, which DFT holds as they are. r²SCAN+rVV10 in our DFT code (PAW, 480 eV, dipole correction) relaxed up to 6 Å on each side of the interface, and the same atoms of each slab alone, for up to three pairs of endings. The values are those of the pair with the highest work of separation less the cost of its two cuts, which is the potential's less what the bare slabs gain in DFT. Band edges are those of the unstrained bulk crystals in HSE06, plus any spin–orbit shift from r²SCAN in VASP, lined up by the atoms' potentials in each slab's middle, and followed to the interface along any field there.", "check_against_measurements": {"summary": "The barriers were compared with published measurements on 249 pairs, whatever face was measured and with a pair's two barriers related by its measured gap, and were 0.45 eV off for electrons and 0.53 for holes (root mean square), with the largest misses on wide gaps. Their differences between two substrates under one metal beat predicting none, though for electrons only narrowly without the gaps of over 5 eV, but those between two metals on one substrate didn't: they were 0.44 eV off against 0.38, though 70% of those measured at 0.2 eV or more had the right sign. The works were compared with those of 62 pairs, mostly from liquid drops on ceramics or glass and then raised by 28% (the median by which the solid metals' calculated surface energies exceed their liquids' measured surface tensions), and were 0.76 J/m² too high on average, most of all on nitrides, SiC and diamond, and their differences were worse than predicting none (1.04 against 0.54 J/m²). The dipole is unchecked. Where two metals' barriers were calculated to differ by 0.65 eV or more, the measured difference was typically a third of that, so a ranking of metals is the calculation's, and may not hold in real contacts. The 25 electron barriers that were calculated at 0.6 eV or less, with 1.5 eV or more for holes, were 0.5 eV too low on average. About a fifth of the library was added after this comparison: most of its magnets, ordered alloys and semimetals, every crystal of over 24 atoms, and those with Pr, Nd or a noble gas. Eleven electron barriers with those metals, seven of them Cr's, were then 0.77 eV off, or 0.43 without Cr on BN, which was 2.2 eV too low. Three more were stopped unfinished.", "properties": {"electron barrier": {"bar": "missed, with an error in a change of substrate of 0.63 eV, against a bar of 0.40 and 1.31 for predicting no change", "least_change_taken_as_resolved": "0.65 eV"}, "hole barrier": {"bar": "missed, with an error in a change of substrate of 0.80 eV, against a bar of 0.40 and 1.71 for predicting no change", "least_change_taken_as_resolved": "0.8 eV"}}, "failed": {"a barrier's change between two metals on one substrate": "an error of 0.44 eV, against a bar of 0.40 and 0.38 for predicting no change", "work of separation": "an error in a change of 1.04 J/m², against a bar of 0.45 and 0.54 for predicting no change"}}, "known_limit": "Against measurements of liquid metals on crystals with a gap, this method's works of separation did worse than predicting no change. They are those of ideal, clean faces, and can be many times the measured ones, above all on diamond, SiC and nitrides.", "warnings": ["Nothing tests how far the two crystals would react in time, or whether this interface could be grown. Other faces, endings or oxygen contents can give very different values."], "caution": "Some of these results are doubtful; see the notes after them.", "substrate": {"formula": "BaTiO3", "space_group": "P4mm", "lattice_lengths_A": [3.976, 3.976, 4.038], "face": "(100)", "cells_in_the_ending": 1, "outer_planes_before_relaxing": "TiO₂, BaO at 2.0 Å", "on_the_relaxed_bare_face": "each element's outermost atom lies at a depth of 0.0 Å for O, 0.1 Å for Ti and 1.9 Å for Ba", "hse06_gap_eV": 3.28, "r2scan_rvv10_gap_without_spin_orbit_coupling_eV": 2.21, "spin_orbit_coupling_included": true, "bare_ionisation_energy_eV": 7.46, "bare_electron_affinity_eV": 4.17}, "film": {"formula": "AuSn", "space_group": "P6_3/mmc", "lattice_lengths_A": [4.334, 4.334, 5.586], "face": "(10-10)", "cells_in_the_ending": 1, "outer_planes_before_relaxing": "Sn, Au₂ at 1.3 Å, Sn at 2.5 Å", "on_the_relaxed_bare_face": "each element's outermost atom lies at a depth of 0.0 Å for Sn and 1.2 Å for Au", "note": "The lattice lengths are the unstrained crystal's, and the bare levels the strained film's.", "bare_work_function_eV": 4.39}, "fit": "4 cells of AuSn(10-10) on 6 of BaTiO₃(100), with [0001] along [011], in 96.3 Å² and 214 atoms; the film is strained by +1.6% and −2.1% in the plane and +0.7% along its normal", "values": {"electron_barrier_eV": 0.13, "hole_barrier_eV": 3.16, "work_of_separation_J_per_m2": 0.77, "shortest_distance_across_A": 2.13, "interface_dipole_eV": 0.09}, "standard_errors": {"electron_barrier_eV": 0.2, "hole_barrier_eV": 0.2, "interface_dipole_eV": 0.2}, "definitions": {"electron_barrier_eV": "The substrate's conduction edge less the Fermi level.", "hole_barrier_eV": "The Fermi level less the substrate's valence edge.", "work_of_separation_J_per_m2": "The energy to part the interface into two relaxed slabs, with the film still strained.", "shortest_distance_across_A": "The shortest distance between an atom of the substrate and one of the film.", "interface_dipole_eV": "How far joining raises the film's levels against the substrate's, from where a common vacuum level puts them.", "standard_errors": "Rough allowances for tied endings, a field in a slab, charge in r²SCAN's bands or a semimetal's gap on the k-mesh. They aren't statistical, and leave out the method's own error."}, "search": ["the learned potential PET-MAD, with D3's dispersion, relaxed 32 placings of 2 pairs of endings, and has a work of separation of 0.91 J/m² for this one", "BaTiO₃ ends, before relaxing and in one cell of its face, in TiO₂, BaO at 2.0 Å", "AuSn ends, before relaxing and in one cell of its face, in Sn, Au₂ at 1.3 Å, Sn at 2.5 Å"], "other_endings": ["in the same DFT with BaTiO₃ ending in BaO, TiO₂ at 2.0 Å, which ranks 0.18 J/m² behind: electron barrier 0.79 eV, hole barrier 2.49 eV, dipole +3.05 eV and work of separation 0.59 J/m², with a bare ionisation energy of 3.83 eV for BaTiO₃ and Sn–O nearest across (its joined cell's furthest atom, of Sn, moved 0.65 Å)"], "bonding": "shortest distance across 2.13 Å (Sn–O, the film's atom first); contacts within 1.17 times their covalent radii and 0.7 Å of both atoms' shortest: Sn–O 4.2 per nm² at 2.13–2.18 Å, Au–Ti 4.2 per nm² at 3.12–3.45 Å", "structure": {"cell_A": [[3.976, 4.038, 0.0], [-11.928, 12.114, 0.0], [0.0, 0.0, 48.0]], "symbols": "Ba O Ti O O Ba O Ti O O Ba O Ti O O Ba O Ti O O Ba O Ti O O Ba O Ti O O Ba O Ti O O Ba O Ti O O Ba O Ti O O Ba O Ti O O Ba O Ti O O Ba O Ti O O Ba O Ti O O Ba O Ti O O Ba O Ti O O Ba O Ti O O Ba O Ti O O Ba O Ti O O Ba O Ti O O Ba O Ti O O Ba O Ti O O Ba O Ti O O Ba O Ti O O Ba O Ti O O Ba O Ti O O Ba O Ti O O Ba O Ti O O Ba O Ti O O Ba O Ti O O Ba O Ti O O Sn Au Au Sn Sn Au Au Sn Sn Au Au Sn Sn Au Au Sn Sn Au Au Sn Sn Au Au Sn Sn Au Au Sn Sn Au Au Sn Sn Au Au Sn Sn Au Au Sn Sn Au Au Sn Sn Au Au Sn Sn Au Au Sn Sn Au Au Sn Sn Au Au Sn Sn Au Au Sn", "substrate_atoms": 150, "positions_from_the_learned_potential_A": [[-7.94, 8.1, 7.33], [-5.97, 10.04, 7.28], [-5.95, 10.15, 9.18], [-5.97, 12.04, 9.19], [-7.96, 10.06, 9.2], [-7.95, 8.09, 11.24], [-5.97, 10.05, 11.22], [-5.96, 10.16, 13.2], [-5.96, 12.03, 13.2], [-7.95, 10.05, 13.2], [-7.95, 8.09, 15.18], [-5.96, 10.05, 15.18], [-5.96, 10.16, 17.17], [-5.96, 12.03, 17.17], [-7.95, 10.05, 17.17], [-7.95, 8.09, 19.16], [-5.96, 10.05, 19.16], [-6.02, 10.14, 21.08], [-5.95, 12.0, 21.15], [-7.91, 10.02, 21.17], [-4.04, 12.06, 23.2], [-5.94, 10.06, 23.24], [-6.19, 9.99, 25.12], [-5.99, 11.99, 25.28], [-7.95, 9.99, 25.14], [-7.94, 12.13, 7.33], [-5.97, 14.08, 7.28], [-9.92, 10.15, 9.18], [-9.94, 12.04, 9.19], [-7.96, 14.09, 9.2], [-7.95, 12.13, 11.24], [-5.97, 14.09, 11.22], [-9.94, 10.16, 13.2], [-9.94, 12.03, 13.2], [-7.95, 14.09, 13.2], [-7.95, 12.13, 15.18], [-5.96, 14.09, 15.18], [-9.94, 10.16, 17.17], [-9.94, 12.03, 17.17], [-7.95, 14.09, 17.17], [-7.95, 12.13, 19.16], [-5.96, 14.09, 19.16], [-6.02, 14.18, 21.09], [-9.94, 12.01, 21.16], [-7.93, 14.07, 21.16], [-7.95, 12.07, 23.13], [-5.93, 14.03, 23.13], [-6.11, 14.21, 24.99], [-9.94, 12.02, 25.03], [-7.89, 14.02, 25.0], [-3.97, 4.06, 7.33], [-2.0, 6.01, 7.28], [-1.97, 6.11, 9.18], [-1.99, 8.01, 9.19], [-3.98, 6.02, 9.2], [-3.97, 4.05, 11.24], [-1.99, 6.01, 11.22], [-1.99, 6.13, 13.2], [-1.99, 7.99, 13.2], [-3.98, 6.01, 13.2], [-3.98, 4.05, 15.18], [-1.99, 6.01, 15.18], [-1.99, 6.13, 17.17], [-1.99, 7.99, 17.17], [-3.98, 6.01, 17.17], [-3.98, 4.05, 19.16], [-1.99, 6.01, 19.16], [-2.02, 6.13, 21.09], [-1.96, 7.99, 21.15], [-3.93, 6.02, 21.16], [-3.94, 4.04, 23.13], [-1.92, 5.99, 23.13], [-2.06, 6.2, 24.98], [-1.92, 7.98, 24.99], [-3.92, 6.03, 25.05], [-3.97, 8.1, 7.33], [-2.0, 10.04, 7.28], [-5.95, 6.11, 9.18], [-5.97, 8.01, 9.19], [-3.98, 10.06, 9.2], [-3.97, 8.09, 11.24], [-1.99, 10.05, 11.22], [-5.96, 6.13, 13.2], [-5.96, 7.99, 13.2], [-3.98, 10.05, 13.2], [-3.98, 8.09, 15.18], [-1.99, 10.05, 15.18], [-5.96, 6.13, 17.17], [-5.96, 7.99, 17.17], [-3.98, 10.05, 17.17], [-3.98, 8.09, 19.16], [-1.99, 10.05, 19.16], [-6.0, 6.14, 21.08], [-5.95, 8.0, 21.15], [-3.93, 10.05, 21.16], [-3.96, 8.15, 23.14], [-5.94, 6.06, 23.14], [-5.84, 6.17, 24.98], [-5.91, 8.01, 25.11], [-3.75, 9.95, 25.32], [0.01, 0.02, 7.33], [-9.95, 14.08, 7.28], [2.0, 2.07, 9.18], [1.99, 3.97, 9.19], [-0.01, 1.98, 9.2], [0.0, 0.01, 11.24], [-9.94, 14.09, 11.22], [1.99, 2.09, 13.2], [1.99, 3.95, 13.2], [-0.0, 1.97, 13.2], [-0.0, 0.01, 15.18], [-9.94, 14.09, 15.18], [1.99, 2.09, 17.17], [1.99, 3.95, 17.17], [-0.0, 1.97, 17.17], [-0.0, 0.01, 19.16], [-9.94, 14.09, 19.16], [1.92, 2.07, 21.07], [1.99, 3.93, 21.16], [0.02, 1.96, 21.16], [3.88, 4.01, 23.15], [-9.97, 14.07, 23.14], [-10.05, 13.97, 24.97], [2.09, 3.74, 25.32], [0.03, 1.92, 25.12], [0.01, 4.06, 7.33], [1.98, 6.01, 7.28], [-1.97, 2.07, 9.18], [-1.99, 3.97, 9.19], [-0.01, 6.02, 9.2], [0.0, 4.05, 11.24], [1.99, 6.01, 11.22], [-1.99, 2.09, 13.2], [-1.99, 3.95, 13.2], [-0.0, 6.01, 13.2], [-0.0, 4.05, 15.18], [1.99, 6.01, 15.18], [-1.99, 2.09, 17.17], [-1.99, 3.95, 17.17], [-0.0, 6.01, 17.17], [-0.0, 4.05, 19.16], [1.99, 6.01, 19.16], [-2.02, 2.09, 21.09], [-1.95, 3.93, 21.16], [0.05, 6.01, 21.16], [0.04, 4.07, 23.21], [1.98, 6.0, 23.24], [-1.91, 2.24, 25.12], [-1.92, 3.99, 25.12], [0.05, 6.04, 25.3], [-9.81, 11.95, 40.72], [3.61, 4.37, 39.52], [1.62, 2.38, 39.53], [1.13, 4.89, 38.37], [0.61, 1.37, 37.06], [-6.84, 15.0, 35.85], [-8.83, 12.98, 35.85], [2.6, 3.39, 34.56], [-9.82, 11.97, 33.36], [-0.32, 0.35, 32.09], [1.62, 2.41, 32.1], [1.22, 5.02, 30.94], [0.66, 1.37, 29.61], [-10.72, 10.97, 28.18], [-8.91, 13.06, 28.23], [2.64, 3.61, 27.37], [-0.86, 2.87, 40.72], [0.63, 7.4, 39.52], [-1.36, 5.41, 39.53], [-1.86, 7.92, 38.37], [-2.37, 4.4, 37.06], [2.11, 5.92, 35.85], [0.12, 3.9, 35.85], [-0.38, 6.42, 34.56], [-0.88, 2.89, 33.36], [-3.39, 3.46, 32.1], [-1.35, 5.41, 32.09], [-1.89, 7.92, 30.77], [-2.43, 4.45, 29.6], [-1.71, 2.07, 28.23], [0.19, 3.97, 28.67], [-0.25, 6.41, 27.41], [-3.84, 5.9, 40.72], [-2.35, 10.42, 39.52], [-4.34, 8.43, 39.53], [-4.84, 10.94, 38.37], [-5.35, 7.43, 37.06], [-0.88, 8.94, 35.85], [-2.86, 6.93, 35.85], [-3.36, 9.45, 34.56], [-3.86, 5.91, 33.36], [-2.4, 10.44, 32.11], [-4.34, 8.37, 32.1], [-4.96, 10.84, 30.94], [-5.33, 7.39, 29.62], [-0.97, 9.02, 28.24], [-2.88, 6.82, 28.18], [-3.59, 9.39, 27.36], [-6.83, 8.92, 40.72], [-5.34, 13.45, 39.52], [-7.32, 11.46, 39.53], [-7.82, 13.97, 38.37], [-8.33, 10.46, 37.06], [-3.86, 11.97, 35.85], [-5.85, 9.95, 35.85], [-6.34, 12.48, 34.56], [-6.84, 8.94, 33.36], [-5.34, 13.45, 32.08], [-7.4, 11.5, 32.09], [-7.83, 14.0, 30.77], [-8.38, 10.52, 29.6], [-3.93, 11.88, 28.66], [-6.07, 9.8, 28.22], [-6.34, 12.34, 27.38]], "relaxed_positions_A": [[-7.94, 8.1, 7.33], [-5.97, 10.04, 7.28], [-5.95, 10.15, 9.18], [-5.97, 12.04, 9.19], [-7.96, 10.06, 9.2], [-7.95, 8.09, 11.24], [-5.97, 10.05, 11.22], [-5.96, 10.16, 13.2], [-5.96, 12.03, 13.2], [-7.95, 10.05, 13.2], [-7.95, 8.09, 15.18], [-5.96, 10.05, 15.18], [-5.96, 10.16, 17.17], [-5.96, 12.03, 17.17], [-7.95, 10.05, 17.17], [-7.95, 8.09, 19.16], [-5.96, 10.05, 19.16], [-5.98, 10.14, 21.11], [-5.97, 12.0, 21.15], [-7.95, 10.02, 21.16], [-4.04, 12.06, 23.21], [-5.97, 10.02, 23.2], [-6.17, 10.0, 25.11], [-6.0, 11.92, 25.21], [-7.97, 9.97, 25.13], [-7.94, 12.13, 7.33], [-5.97, 14.08, 7.28], [-9.92, 10.15, 9.18], [-9.94, 12.04, 9.19], [-7.96, 14.09, 9.2], [-7.95, 12.13, 11.24], [-5.97, 14.09, 11.22], [-9.94, 10.16, 13.2], [-9.94, 12.03, 13.2], [-7.95, 14.09, 13.2], [-7.95, 12.13, 15.18], [-5.96, 14.09, 15.18], [-9.94, 10.16, 17.17], [-9.94, 12.03, 17.17], [-7.95, 14.09, 17.17], [-7.95, 12.13, 19.16], [-5.96, 14.09, 19.16], [-5.97, 14.2, 21.12], [-9.95, 12.02, 21.16], [-7.96, 14.07, 21.16], [-7.93, 12.09, 23.15], [-5.94, 14.04, 23.13], [-6.07, 14.26, 25.01], [-9.93, 12.05, 25.05], [-7.88, 14.05, 25.04], [-3.97, 4.06, 7.33], [-2.0, 6.01, 7.28], [-1.97, 6.11, 9.18], [-1.99, 8.01, 9.19], [-3.98, 6.02, 9.2], [-3.97, 4.05, 11.24], [-1.99, 6.01, 11.22], [-1.99, 6.13, 13.2], [-1.99, 7.99, 13.2], [-3.98, 6.01, 13.2], [-3.98, 4.05, 15.18], [-1.99, 6.01, 15.18], [-1.99, 6.13, 17.17], [-1.99, 7.99, 17.17], [-3.98, 6.01, 17.17], [-3.98, 4.05, 19.16], [-1.99, 6.01, 19.16], [-1.98, 6.13, 21.12], [-1.98, 7.99, 21.15], [-3.97, 6.01, 21.16], [-3.96, 4.02, 23.15], [-1.94, 5.99, 23.13], [-2.11, 6.16, 25.01], [-1.96, 7.95, 25.03], [-3.95, 6.0, 25.06], [-3.97, 8.1, 7.33], [-2.0, 10.04, 7.28], [-5.95, 6.11, 9.18], [-5.97, 8.01, 9.19], [-3.98, 10.06, 9.2], [-3.97, 8.09, 11.24], [-1.99, 10.05, 11.22], [-5.96, 6.13, 13.2], [-5.96, 7.99, 13.2], [-3.98, 10.05, 13.2], [-3.98, 8.09, 15.18], [-1.99, 10.05, 15.18], [-5.96, 6.13, 17.17], [-5.96, 7.99, 17.17], [-3.98, 10.05, 17.17], [-3.98, 8.09, 19.16], [-1.99, 10.05, 19.16], [-5.96, 6.13, 21.1], [-5.97, 7.99, 21.15], [-3.98, 10.04, 21.16], [-3.97, 8.13, 23.14], [-5.97, 6.03, 23.14], [-5.88, 6.16, 25.0], [-5.93, 7.98, 25.11], [-3.85, 9.95, 25.25], [0.01, 0.02, 7.33], [-9.95, 14.08, 7.28], [2.0, 2.07, 9.18], [1.99, 3.97, 9.19], [-0.01, 1.98, 9.2], [0.0, 0.01, 11.24], [-9.94, 14.09, 11.22], [1.99, 2.09, 13.2], [1.99, 3.95, 13.2], [0.0, 1.97, 13.2], [0.0, 0.01, 15.18], [-9.94, 14.09, 15.18], [1.99, 2.09, 17.17], [1.99, 3.95, 17.17], [0.0, 1.97, 17.17], [0.0, 0.01, 19.16], [-9.94, 14.09, 19.16], [1.98, 2.08, 21.09], [1.98, 3.94, 21.16], [-0.0, 1.96, 21.16], [3.91, 4.02, 23.15], [-9.95, 14.08, 23.15], [-10.02, 14.02, 24.99], [2.08, 3.82, 25.26], [0.05, 1.94, 25.12], [0.01, 4.06, 7.33], [1.98, 6.01, 7.28], [-1.97, 2.07, 9.18], [-1.99, 3.97, 9.19], [-0.01, 6.02, 9.2], [0.0, 4.05, 11.24], [1.99, 6.01, 11.22], [-1.99, 2.09, 13.2], [-1.99, 3.95, 13.2], [0.0, 6.01, 13.2], [0.0, 4.05, 15.18], [1.99, 6.01, 15.18], [-1.99, 2.09, 17.17], [-1.99, 3.95, 17.17], [0.0, 6.01, 17.17], [0.0, 4.05, 19.16], [1.99, 6.01, 19.16], [-1.98, 2.1, 21.12], [-1.97, 3.95, 21.15], [0.02, 6.01, 21.16], [0.05, 4.09, 23.22], [2.01, 6.02, 23.2], [-1.9, 2.23, 25.12], [-1.91, 4.0, 25.13], [0.1, 6.05, 25.23], [-9.81, 11.97, 40.72], [3.6, 4.38, 39.53], [1.62, 2.39, 39.54], [1.12, 4.9, 38.38], [0.61, 1.39, 37.07], [-6.85, 15.02, 35.86], [-8.83, 13.0, 35.86], [2.6, 3.4, 34.57], [-9.83, 11.99, 33.37], [-0.33, 0.35, 32.12], [1.6, 2.42, 32.07], [1.2, 5.02, 30.91], [0.57, 1.4, 29.62], [-10.76, 11.0, 28.29], [-8.96, 13.12, 28.26], [2.63, 3.64, 27.31], [-0.87, 2.88, 40.72], [0.62, 7.41, 39.53], [-1.36, 5.42, 39.54], [-1.86, 7.93, 38.38], [-2.37, 4.42, 37.07], [2.1, 5.93, 35.86], [0.11, 3.91, 35.86], [-0.38, 6.43, 34.57], [-0.88, 2.9, 33.37], [-3.4, 3.45, 32.12], [-1.37, 5.42, 32.07], [-1.88, 7.95, 30.78], [-2.49, 4.43, 29.61], [-1.81, 2.07, 28.23], [0.13, 3.98, 28.61], [-0.32, 6.45, 27.33], [-3.85, 5.91, 40.72], [-2.36, 10.44, 39.53], [-4.34, 8.45, 39.54], [-4.84, 10.96, 38.38], [-5.35, 7.44, 37.07], [-0.88, 8.96, 35.86], [-2.87, 6.94, 35.86], [-3.37, 9.46, 34.57], [-3.86, 5.93, 33.37], [-2.39, 10.47, 32.07], [-4.34, 8.41, 32.13], [-4.95, 10.88, 30.9], [-5.35, 7.49, 29.62], [-1.01, 9.08, 28.26], [-2.89, 6.86, 28.29], [-3.61, 9.41, 27.3], [-6.83, 8.94, 40.72], [-5.34, 13.47, 39.53], [-7.33, 11.48, 39.54], [-7.82, 13.99, 38.38], [-8.34, 10.47, 37.07], [-3.86, 11.99, 35.86], [-5.85, 9.97, 35.86], [-6.35, 12.49, 34.57], [-6.85, 8.96, 33.37], [-5.35, 13.48, 32.08], [-7.39, 11.51, 32.12], [-7.84, 14.0, 30.78], [-8.37, 10.57, 29.62], [-3.93, 11.96, 28.59], [-6.04, 9.92, 28.25], [-6.37, 12.42, 27.3]], "largest_force_eV_per_A": 0.058}, "notes_on_the_results": {"warnings": ["The Fermi level has reached r²SCAN's own conduction band, whose carriers hold it back, so the barriers are less sure. The edges are read just behind the relaxed atoms."]}, "run_times": ["structure search with the learned potential PET-MAD and D3 (214 atoms): 593 s on 16 vCPUs (AMD EPYC).", "r²SCAN+rVV10 potentials and edges of a bulk crystal in our DFT code (5 atoms): 7 s on 16 vCPUs (Intel Xeon).", "HSE06 band edges of a bulk crystal in our DFT code (5 atoms): 14 s on 16 vCPUs (Intel Xeon).", "r²SCAN+rVV10 relaxation of a slab in our DFT code, 5 runs (64 to 214 atoms): 148 to 2,098 s each on 16 vCPUs (Intel Xeon).", "r²SCAN+rVV10 single point of a slab in our DFT code, 2 runs (214 atoms): 348 to 416 s each on 60 vCPUs (AMD EPYC).", "r²SCAN+rVV10 single point of a slab in our DFT code, 3 runs (64 to 150 atoms): 99 to 337 s each on 16 vCPUs (Intel Xeon)."]}